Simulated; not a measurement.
{"material": "Fm-3m ZrN(100) on Pnma YCuS₂(100)", "family": "metals on semiconductors and insulators", "design": {"substrate": "YCuS2", "film": "ZrN", "fit": 1}, "method": "One abrupt interface between two stoichiometric slabs in vacuum, at 0 K, with the film strained to the substrate. Indices are on the axes of each space group's standard setting. Each crystal was relaxed beforehand in r²SCAN+rVV10 in VASP. The learned potential PET-MAD ranked its faces and endings, and with D3 chose the arrangement, and but for magnetic metals and some other magnets set the film's thinning and inner displacements and each slab's far face, which DFT holds as they are. r²SCAN+rVV10 in our DFT code (PAW, 480 eV, dipole correction) relaxed up to 6 Å on each side of the interface, and the same atoms of each slab alone, for up to three pairs of endings. The values are those of the pair with the highest work of separation less the cost of its two cuts, which is the potential's less what the bare slabs gain in DFT. Band edges are those of the unstrained bulk crystals in HSE06, plus any spin–orbit shift from r²SCAN in VASP, lined up by the atoms' potentials in each slab's middle, and followed to the interface along any field there.", "check_against_measurements": {"summary": "The barriers were compared with published measurements on 249 pairs, whatever face was measured and with a pair's two barriers related by its measured gap, and were 0.45 eV off for electrons and 0.53 for holes (root mean square), with the largest misses on wide gaps. Their differences between two substrates under one metal beat predicting none, though for electrons only narrowly without the gaps of over 5 eV, but those between two metals on one substrate didn't: they were 0.44 eV off against 0.38, though 70% of those measured at 0.2 eV or more had the right sign. The works were compared with those of 62 pairs, mostly from liquid drops on ceramics or glass and then raised by 28% (the median by which the solid metals' calculated surface energies exceed their liquids' measured surface tensions), and were 0.76 J/m² too high on average, most of all on nitrides, SiC and diamond, and their differences were worse than predicting none (1.04 against 0.54 J/m²). The dipole is unchecked. Where two metals' barriers were calculated to differ by 0.65 eV or more, the measured difference was typically a third of that, so a ranking of metals is the calculation's, and may not hold in real contacts. The 25 electron barriers that were calculated at 0.6 eV or less, with 1.5 eV or more for holes, were 0.5 eV too low on average. About a fifth of the library was added after this comparison: most of its magnets, ordered alloys and semimetals, every crystal of over 24 atoms, and those with Pr, Nd or a noble gas. Eleven electron barriers with those metals, seven of them Cr's, were then 0.77 eV off, or 0.43 without Cr on BN, which was 2.2 eV too low. Three more were stopped unfinished.", "properties": {"electron barrier": {"bar": "missed, with an error in a change of substrate of 0.63 eV, against a bar of 0.40 and 1.31 for predicting no change", "least_change_taken_as_resolved": "0.65 eV"}, "hole barrier": {"bar": "missed, with an error in a change of substrate of 0.80 eV, against a bar of 0.40 and 1.71 for predicting no change", "least_change_taken_as_resolved": "0.8 eV"}}, "failed": {"a barrier's change between two metals on one substrate": "an error of 0.44 eV, against a bar of 0.40 and 0.38 for predicting no change", "work of separation": "an error in a change of 1.04 J/m², against a bar of 0.45 and 0.54 for predicting no change"}}, "known_limit": "Against measurements of liquid metals on crystals with a gap, this method's works of separation did worse than predicting no change. They are those of ideal, clean faces, and can be many times the measured ones, above all on diamond, SiC and nitrides.", "warnings": ["Nothing tests how far the two crystals would react in time, or whether this interface could be grown. Other faces, endings or oxygen contents can give very different values."], "substrate": {"formula": "YCuS2", "space_group": "Pnma", "lattice_lengths_A": [13.398, 3.93, 6.229], "face": "(100)", "cells_in_the_ending": 1, "outer_planes_before_relaxing": "S, Y at 0.9 Å, CuS at 2.2 Å", "on_the_relaxed_bare_face": "each element's outermost atom lies at a depth of 0.0 Å for S, 1.0 Å for Y and 2.1 Å for Cu", "hse06_gap_eV": 2.65, "r2scan_rvv10_gap_without_spin_orbit_coupling_eV": 1.89, "spin_orbit_coupling_included": true, "bare_ionisation_energy_eV": 6.22, "bare_electron_affinity_eV": 3.57}, "film": {"formula": "ZrN", "space_group": "Fm-3m", "lattice_lengths_A": [4.58, 4.58, 4.58], "face": "(100)", "cells_in_the_ending": 1, "outer_planes_before_relaxing": "ZrN, ZrN at 2.3 Å", "on_the_relaxed_bare_face": "each element's outermost atom lies at a depth of 0.0 Å for N and 0.2 Å for Zr", "note": "The lattice lengths are the unstrained crystal's, and the bare levels the strained film's.", "bare_work_function_eV": 2.12}, "fit": "7 cells of ZrN(100) on 3 of YCuS₂(100), with [01-3] along [011], in 73.4 Å² and 156 atoms; the film is strained by +2.6% and −2.5% in the plane and +0.2% along its normal", "values": {"electron_barrier_eV": 0.24, "hole_barrier_eV": 2.42, "work_of_separation_J_per_m2": 0.8, "shortest_distance_across_A": 2.66, "interface_dipole_eV": -1.69}, "standard_errors": {}, "definitions": {"electron_barrier_eV": "The substrate's conduction edge less the Fermi level.", "hole_barrier_eV": "The Fermi level less the substrate's valence edge.", "work_of_separation_J_per_m2": "The energy to part the interface into two relaxed slabs, with the film still strained.", "shortest_distance_across_A": "The shortest distance between an atom of the substrate and one of the film.", "interface_dipole_eV": "How far joining raises the film's levels against the substrate's, from where a common vacuum level puts them."}, "search": ["the learned potential PET-MAD, with D3's dispersion, relaxed 32 placings, and has a work of separation of 0.94 J/m² for this one", "YCuS₂ ends, before relaxing and in one cell of its face, in S, Y at 0.9 Å, CuS at 2.2 Å", "ZrN ends, before relaxing and in one cell of its face, in ZrN, ZrN at 2.3 Å"], "other_endings": [], "bonding": "shortest distance across 2.66 Å (Zr–S, the film's atom first); contacts within 1.17 times their covalent radii and 0.7 Å of both atoms' shortest: Zr–S 5.4 per nm² at 2.66–2.96 Å, Zr–Y 2.7 per nm² at 3.79–3.91 Å", "structure": {"cell_A": [[3.93, 6.229, 0.0], [-7.86, 6.229, 0.0], [0.0, 0.0, 46.08]], "symbols": "S Y Cu S S Cu Y S S Y Cu S S Cu Y S S Y Cu S S Cu Y S S Y Cu S S Cu Y S S Y Cu S S Cu Y S S Y Cu S S Cu Y S S Y Cu S S Cu Y S S Y Cu S S Cu Y S S Y Cu S S Cu Y S Zr N Zr N Zr N Zr N Zr N Zr N Zr N Zr N Zr N Zr N Zr N Zr N Zr N Zr N Zr N Zr N Zr N Zr N Zr N Zr N Zr N Zr N Zr N Zr N Zr N Zr N Zr N Zr N Zr N Zr N Zr N Zr N Zr N Zr N Zr N Zr N Zr N Zr N Zr N Zr N Zr N Zr N", "substrate_atoms": 72, "positions_from_the_learned_potential_A": [[-4.91, 4.71, 6.59], [-2.94, 6.04, 7.65], [-0.97, 10.09, 8.69], [-0.98, 7.74, 8.8], [-2.95, 10.87, 9.91], [-2.95, 8.54, 9.92], [-4.91, 6.21, 11.13], [-2.95, 7.72, 12.06], [-4.91, 4.61, 13.29], [-2.95, 9.32, 14.24], [-4.91, 5.46, 15.41], [-0.98, 7.8, 15.51], [-2.95, 10.89, 16.54], [-2.95, 7.0, 16.65], [-0.98, 9.37, 17.82], [-2.95, 7.85, 18.76], [-4.91, 4.74, 19.99], [-2.94, 6.26, 20.86], [-4.89, 3.95, 22.13], [-0.98, 7.83, 22.15], [-2.95, 10.97, 23.29], [-2.95, 8.64, 23.16], [-4.91, 6.39, 24.25], [-2.99, 7.83, 25.32], [2.95, 4.71, 6.59], [-6.87, 6.04, 7.65], [-4.9, 10.09, 8.69], [-4.91, 7.74, 8.8], [0.98, 4.64, 9.91], [0.98, 2.31, 9.92], [2.95, 6.21, 11.13], [-6.88, 7.72, 12.06], [-4.91, 10.84, 13.29], [0.98, 3.09, 14.24], [2.95, 5.46, 15.41], [-4.91, 7.8, 15.51], [0.98, 4.66, 16.54], [-6.88, 7.0, 16.65], [-4.91, 9.37, 17.82], [0.98, 1.62, 18.76], [2.95, 4.74, 19.99], [-6.88, 6.27, 20.85], [-4.93, 10.23, 22.15], [-4.91, 7.86, 22.07], [0.98, 4.76, 23.3], [0.98, 2.43, 23.15], [2.97, 6.41, 24.35], [1.01, 1.63, 25.31], [-0.98, 4.71, 6.59], [0.99, 6.04, 7.65], [-0.97, 3.86, 8.69], [-0.98, 1.51, 8.8], [-2.95, 4.64, 9.91], [0.98, 8.54, 9.92], [-0.98, 6.21, 11.13], [0.98, 7.72, 12.06], [-0.98, 4.61, 13.29], [-2.95, 3.09, 14.24], [-0.98, 5.46, 15.41], [-0.98, 1.57, 15.51], [-2.95, 4.66, 16.54], [0.98, 7.0, 16.65], [-0.98, 3.14, 17.82], [0.98, 7.85, 18.76], [-0.98, 4.74, 19.99], [0.98, 6.27, 20.87], [-0.98, 3.98, 22.14], [-0.99, 1.62, 22.12], [-2.94, 4.72, 23.3], [-2.93, 2.38, 23.25], [-0.98, 6.39, 24.39], [0.98, 7.82, 25.44], [-3.91, 12.12, 39.29], [-5.59, 5.45, 39.49], [-4.47, 9.89, 37.11], [-3.91, 12.12, 37.14], [-3.91, 12.12, 34.83], [1.7, 6.34, 34.83], [-4.47, 9.9, 32.54], [-3.91, 12.12, 32.54], [-3.93, 12.13, 30.25], [-4.47, 9.9, 30.22], [-4.47, 9.9, 28.06], [-3.93, 12.11, 27.9], [-1.66, 2.33, 39.29], [0.58, 1.89, 39.49], [1.7, 6.33, 37.11], [-1.66, 2.33, 37.14], [-1.66, 2.33, 34.83], [0.02, 9.01, 34.83], [1.7, 6.34, 32.54], [-1.66, 2.33, 32.54], [-1.66, 2.32, 30.27], [1.7, 6.34, 30.2], [1.68, 6.35, 28.0], [-1.62, 2.36, 28.04], [1.14, 4.11, 39.29], [-4.47, 9.9, 39.49], [0.58, 1.88, 37.11], [1.14, 4.11, 37.14], [1.14, 4.11, 34.83], [-1.1, 4.56, 34.83], [0.58, 1.89, 32.54], [1.14, 4.11, 32.54], [1.14, 4.11, 30.26], [0.58, 1.89, 30.22], [0.6, 1.89, 27.96], [1.14, 4.12, 27.91], [-3.35, 5.0, 39.29], [-1.1, 4.56, 39.49], [0.02, 9.0, 37.11], [-3.35, 5.0, 37.14], [-3.35, 5.0, 34.83], [-5.59, 5.45, 34.83], [0.02, 9.01, 32.54], [-3.35, 5.0, 32.54], [-3.35, 5.0, 30.25], [0.02, 9.0, 30.2], [0.04, 9.0, 27.98], [-3.36, 4.99, 27.88], [-0.54, 6.78, 39.29], [1.7, 6.34, 39.49], [-1.1, 4.55, 37.11], [-0.54, 6.78, 37.14], [-0.54, 6.78, 34.83], [-2.79, 7.23, 34.83], [-1.1, 4.56, 32.54], [-0.54, 6.78, 32.54], [-0.55, 6.79, 30.26], [-1.1, 4.56, 30.21], [-1.11, 4.55, 28.08], [-0.58, 6.76, 27.97], [-5.03, 7.67, 39.29], [-2.79, 7.23, 39.49], [-5.6, 5.44, 37.11], [-5.03, 7.67, 37.14], [-5.03, 7.67, 34.83], [0.58, 1.89, 34.83], [-5.59, 5.45, 32.54], [-5.03, 7.67, 32.54], [-5.03, 7.67, 30.27], [-5.6, 5.44, 30.22], [-5.61, 5.43, 28.08], [-5.03, 7.67, 28.02], [-2.23, 9.45, 39.29], [0.02, 9.01, 39.49], [-2.79, 7.22, 37.11], [-2.23, 9.45, 37.14], [-2.23, 9.45, 34.83], [-4.47, 9.9, 34.83], [-2.79, 7.23, 32.54], [-2.23, 9.45, 32.54], [-2.22, 9.44, 30.26], [-2.79, 7.22, 30.21], [-2.8, 7.23, 27.95], [-2.21, 9.46, 27.97]], "relaxed_positions_A": [[-4.91, 4.71, 6.59], [-2.94, 6.04, 7.65], [-0.97, 10.09, 8.69], [-0.98, 7.74, 8.8], [-2.95, 10.87, 9.91], [-2.95, 8.54, 9.92], [-4.91, 6.21, 11.13], [-2.95, 7.72, 12.06], [-4.91, 4.61, 13.29], [-2.95, 9.32, 14.24], [-4.91, 5.46, 15.41], [-0.98, 7.8, 15.51], [-2.95, 10.89, 16.54], [-2.95, 7.0, 16.65], [-0.98, 9.37, 17.82], [-2.95, 7.85, 18.76], [-4.91, 4.74, 19.99], [-2.94, 6.25, 20.93], [-4.89, 3.94, 22.13], [-0.97, 7.81, 22.19], [-2.96, 10.96, 23.27], [-2.94, 8.62, 23.17], [-4.91, 6.34, 24.39], [-2.99, 7.87, 25.34], [2.95, 4.71, 6.59], [-6.87, 6.04, 7.65], [-4.9, 10.09, 8.69], [-4.91, 7.74, 8.8], [0.98, 4.64, 9.91], [0.98, 2.31, 9.92], [2.95, 6.21, 11.13], [-6.88, 7.72, 12.06], [-4.91, 10.84, 13.29], [0.98, 3.09, 14.24], [2.95, 5.46, 15.41], [-4.91, 7.8, 15.51], [0.98, 4.66, 16.54], [-6.88, 7.0, 16.65], [-4.91, 9.37, 17.82], [0.98, 1.62, 18.76], [2.95, 4.74, 19.99], [-6.88, 6.26, 20.92], [-4.92, 10.2, 22.14], [-4.92, 7.84, 22.13], [0.98, 4.76, 23.28], [0.98, 2.43, 23.18], [2.96, 6.37, 24.44], [0.99, 1.66, 25.31], [-0.98, 4.71, 6.59], [0.99, 6.04, 7.65], [-0.97, 3.86, 8.69], [-0.98, 1.51, 8.8], [-2.95, 4.64, 9.91], [0.98, 8.54, 9.92], [-0.98, 6.21, 11.13], [0.98, 7.72, 12.06], [-0.98, 4.61, 13.29], [-2.95, 3.09, 14.24], [-0.98, 5.46, 15.41], [-0.98, 1.57, 15.51], [-2.95, 4.66, 16.54], [0.98, 7.0, 16.65], [-0.98, 3.14, 17.82], [0.98, 7.85, 18.76], [-0.98, 4.74, 19.99], [0.98, 6.26, 20.93], [-0.98, 3.97, 22.15], [-0.99, 1.61, 22.16], [-2.94, 4.72, 23.3], [-2.93, 2.37, 23.27], [-0.98, 6.36, 24.52], [0.99, 7.86, 25.46], [-3.91, 12.12, 39.27], [-5.6, 5.45, 39.46], [-4.48, 9.89, 37.08], [-3.91, 12.12, 37.12], [-3.91, 12.12, 34.81], [1.7, 6.34, 34.81], [-4.47, 9.9, 32.51], [-3.91, 12.12, 32.51], [-3.93, 12.14, 30.24], [-4.47, 9.9, 30.15], [-4.49, 9.89, 27.99], [-3.91, 12.11, 27.92], [-1.67, 2.33, 39.27], [0.58, 1.89, 39.46], [1.7, 6.33, 37.08], [-1.67, 2.33, 37.12], [-1.67, 2.33, 34.81], [0.02, 9.01, 34.81], [1.7, 6.34, 32.51], [-1.67, 2.33, 32.51], [-1.67, 2.32, 30.26], [1.69, 6.32, 30.15], [1.67, 6.37, 27.93], [-1.62, 2.36, 28.04], [1.14, 4.11, 39.27], [-4.47, 9.9, 39.46], [0.58, 1.88, 37.08], [1.14, 4.11, 37.12], [1.14, 4.11, 34.81], [-1.11, 4.56, 34.81], [0.58, 1.89, 32.51], [1.14, 4.11, 32.51], [1.13, 4.11, 30.24], [0.58, 1.89, 30.18], [0.58, 1.89, 27.93], [1.14, 4.09, 27.95], [-3.35, 5.0, 39.27], [-1.11, 4.56, 39.46], [0.02, 9.0, 37.08], [-3.35, 5.0, 37.12], [-3.35, 5.0, 34.81], [-5.6, 5.45, 34.81], [0.02, 9.01, 32.51], [-3.35, 5.0, 32.51], [-3.35, 5.0, 30.24], [0.02, 9.01, 30.15], [0.02, 8.99, 27.92], [-3.36, 4.98, 27.92], [-0.55, 6.78, 39.27], [1.7, 6.34, 39.46], [-1.11, 4.55, 37.08], [-0.54, 6.78, 37.12], [-0.54, 6.78, 34.81], [-2.79, 7.23, 34.81], [-1.11, 4.56, 32.51], [-0.54, 6.78, 32.51], [-0.55, 6.78, 30.24], [-1.11, 4.56, 30.15], [-1.12, 4.54, 27.98], [-0.58, 6.78, 27.97], [-5.04, 7.67, 39.27], [-2.79, 7.23, 39.46], [-5.6, 5.44, 37.08], [-5.04, 7.67, 37.12], [-5.04, 7.67, 34.81], [0.58, 1.89, 34.81], [-5.6, 5.45, 32.51], [-5.04, 7.67, 32.51], [-5.04, 7.66, 30.26], [-5.6, 5.43, 30.16], [-5.62, 5.43, 28.0], [-5.04, 7.67, 28.02], [-2.23, 9.45, 39.27], [0.02, 9.01, 39.46], [-2.79, 7.22, 37.08], [-2.23, 9.45, 37.12], [-2.23, 9.45, 34.81], [-4.47, 9.9, 34.81], [-2.79, 7.23, 32.51], [-2.23, 9.45, 32.51], [-2.23, 9.44, 30.25], [-2.79, 7.22, 30.16], [-2.8, 7.23, 27.92], [-2.23, 9.46, 27.99]], "largest_force_eV_per_A": 0.049}, "run_times": ["structure search with the learned potential PET-MAD and D3 (156 atoms): 106 s on 16 vCPUs (Intel Xeon).", "r²SCAN+rVV10 potentials and edges of a bulk crystal in our DFT code (16 atoms): 5 s on 16 vCPUs (AMD EPYC).", "HSE06 band edges of a bulk crystal in our DFT code (16 atoms): 10 s on 16 vCPUs (AMD EPYC).", "r²SCAN+rVV10 relaxation of a slab in our DFT code, 3 runs (72 to 156 atoms): 58 to 656 s each on 16 vCPUs (AMD EPYC).", "r²SCAN+rVV10 single point of a slab in our DFT code, 3 runs (72 to 156 atoms): 69 to 278 s each on 16 vCPUs (AMD EPYC)."]}